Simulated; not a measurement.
{"formula": "Cm(OH)2Cl", "space_group": "P2_1/m", "property": "altermagnetism and spin splitting", "method": {"name": "r²SCAN", "program": "dft", "known_error": "Its classing of a given order agreed with a second analysis for all 137 antiferromagnets in our tests, so it is as sure as the calculated order and structure."}, "notes": ["These values belong to the calculated collinear order, which may well not be the real one, and another order would have others.", "The values leave out spin–orbit coupling.", "The remaining notes are on the crystal's structure and ground state.", "Nearly all the compounds of Cm from which the hull is built are copies of like elements' compounds, so a missing competing phase is likelier than usual.", "The gap in r²SCAN is typically 20 to 30% too narrow, by our tests.", "With spin–orbit coupling a gap in r²SCAN is usually too narrow, so it needn't be nearer the real one than the gap without.", "r²SCAN can choose the wrong magnetic order, or give one to a crystal that really has none."], "structure": {"cell": {"a": 6.196, "b": 3.852, "c": 6.813, "beta": 112.82}, "sites": [["Cm", "2e", 0.1894, 0.25, 0.3655], ["O", "2e", 0.0752, 0.25, 0.6643], ["O", "2e", 0.6019, 0.25, 0.4192], ["H", "2e", 0.2002, 0.25, 0.8038], ["H", "2e", 0.6153, 0.25, 0.2827], ["Cl", "2e", 0.7464, 0.25, 0.941]], "relaxed_in": "r²SCAN", "starting_structure": "a guess, made by putting other elements into another crystal's structure, with its cell estimated from like compounds, by learned potentials and a fit to DFT's volumes"}, "values": {"is_altermagnet": false, "largest_spin_moment_within_a_sphere_μB": 6.49}, "ground_state": {"method": "r²SCAN", "program": "dft", "energy_above_hull_meV_per_atom": 0, "magnetic_order": "antiferromagnetic"}, "notes_on_the_results": {"notes": ["In the calculated order, spins are opposed in all of the Cm–Cm pairs at 3.85 Å and in half at 3.99 Å. The real crystal's pattern can be another.", "It isn't an altermagnet, since a translation takes one spin's atoms to the other's, which makes the two spins' bands the same at every k-point. None of the orders that were searched is one."]}}